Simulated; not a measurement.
{"formula": "AgTiF5", "space_group": "C2/c", "property": "Bader charges", "method": {"name": "r²SCAN, with Bader's analysis of the density", "program": "our DFT code", "known_error": "In our tests on over 100 crystals, our DFT code's and VASP's mean charges of an element differed by 0.01 e in the median, and by about 0.3 e at most, in perchlorates, where our DFT code's match a calculation with all the electrons."}, "notes": ["Sites are numbered by element in the order of the structure's list, and are given only where an element's atoms differ by 0.05 e or more.", "A Bader charge is not an oxidation state: in a salt it's usually smaller, and in an alloy it also counts how the atoms share the space.", "Our own script averages the atoms' charges, and gives any maximum of the density on a bond between two like atoms of a non-metal or metalloid to those atoms.", "The remaining notes are on the crystal's structure and ground state.", "r²SCAN puts Cu's and Ag's filled d levels too high, so such a compound's gap is typically 1 to 2 eV too narrow, and can close."], "structure": {"cell": {"a": 7.769, "b": 8.137, "c": 7.632, "beta": 118.66}, "sites": [["Ag", "4a", 0, 0, 0], ["Ti", "4b", 0, 0.5, 0], ["F", "4e", 0, 0.448, 0.25], ["F", "8f", 0.0355, 0.2823, 0.9668], ["F", "8f", 0.2299, 0.0298, 0.362]], "relaxed_in": "r²SCAN", "starting_structure": "a guess, made by putting other elements into another crystal's structure, and relaxing or resizing it with learned potentials"}, "values": {"mean_charges_e": {"Ag": 0.88, "Ti": 2.53, "F": -0.68}, "charges_of_unlike_sites_e": {"F1": -0.71, "F2": -0.66, "F3": -0.69}, "mean_basin_volumes_Å3": {"Ag": 20.2, "Ti": 6.6, "F": 15.5}}, "ground_state": {"method": "r²SCAN", "program": "our DFT code", "energy_above_hull_meV_per_atom": 3, "magnetic_order": "none"}, "run_times": {"this_property": ["Our DFT code, r²SCAN single point with Bader charges (14 atoms, 180 k-points): 26 s on 4 vCPUs (AMD EPYC)."]}}